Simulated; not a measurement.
{"material": "amorphous Si₃₈Al₃₄Y₂₈ oxynitride with 31% N", "family": "silicate, aluminate and oxynitride glasses", "design": {"Al": 34, "Mg": 0, "Sr": 0, "La": 0, "Y": 28, "Sc": 0, "Ta": 0, "Ti": 0, "nitrogen": 31}, "nominal_atomic_percent": {"Si": 15.43, "Al": 13.8, "Y": 11.37, "O": 40.99, "N": 18.41}, "method": "One small cell of this glass, which a learned potential quenched from the melt. r²SCAN in the DFT code relaxed the atoms without spin, in a cell whose volume the potential had set, and HSE06 was run on the result. A gap lies between a cell's highest filled and lowest empty levels at Γ, so tail and defect states count. The formation energy is from the elements' crystals and O₂ and N₂ molecules, with no correction. The quench is many orders of magnitude faster than any real melt's, and the glass has no hydrogen or pores, so a deposited film may be denser or lighter. This composition may crystallise, unmix or lose nitrogen when it is really melted.", "check_against_measurements": "None of these values has been checked against measurements.", "atoms_in_the_cell": {"Al": 11, "N": 14, "O": 33, "Si": 12, "Y": 9}, "shows_crystalline_order": false, "formation_energy_ev_per_atom": -2.661, "r2scan_gap_ev": 3.417, "hse06_gap_ev": 4.29, "relaxation": {"converged": true, "steps": 6, "energy_change_ev": -0.095, "largest_force_left_ev_per_angstrom": 0.038}, "structure_from_the_learned_potential": {"cubic_cell_side_angstrom": 9.967, "positions_angstrom": {"Al": [[5.092, 1.865, 6.712], [3.529, 3.673, 1.507], [4.925, 6.004, 3.18], [0.71, 0.554, 7.35], [7.67, 0.883, 8.248], [3.913, 4.616, 5.647], [1.235, 0.283, 1.474], [4.402, 4.183, 8.905], [1.703, 5.918, 2.682], [4.815, 6.631, 7.743], [9.774, 6.398, 7.119]], "N": [[2.58, 4.088, 9.773], [3.552, 7.981, 7.927], [4.959, 3.12, 5.316], [7.381, 2.046, 9.698], [1.043, 6.37, 8.582], [3.946, 9.693, 3.388], [4.695, 2.308, 8.46], [5.553, 5.946, 9.297], [1.075, 9.119, 8.442], [8.246, 6.628, 8.39], [0.078, 3.687, 9.394], [2.466, 8.985, 0.999], [5.058, 0.616, 0.746], [6.009, 7.643, 6.752]], "O": [[4.451, 7.402, 2.075], [5.985, 1.69, 3.101], [0.782, 5.873, 1.168], [7.491, 8.064, 1.271], [3.946, 0.584, 6.255], [8.802, 7.784, 6.259], [1.784, 1.617, 0.448], [0.976, 0.569, 3.2], [9.78, 4.862, 6.191], [3.267, 5.1, 2.479], [2.097, 7.548, 3.324], [8.857, 3.065, 1.813], [7.617, 3.241, 4.304], [4.051, 5.048, 7.344], [7.162, 4.256, 7.815], [1.818, 1.893, 7.923], [8.056, 9.275, 3.734], [6.773, 1.365, 6.794], [9.509, 9.963, 1.138], [5.826, 4.435, 3.037], [5.066, 3.461, 0.638], [4.24, 6.148, 4.814], [7.806, 4.785, 0.383], [9.161, 7.081, 3.015], [2.316, 3.898, 5.359], [0.575, 4.991, 3.68], [9.192, 1.389, 7.568], [6.65, 6.798, 3.366], [7.612, 9.109, 8.488], [1.346, 7.282, 6.286], [0.146, 2.635, 4.87], [1.146, 0.12, 5.735], [3.514, 2.224, 2.545]], "Si": [[7.54, 7.84, 7.351], [5.991, 3.105, 3.991], [1.125, 5.136, 9.712], [7.152, 5.429, 8.923], [3.191, 8.469, 2.41], [5.641, 2.048, 9.872], [7.751, 7.921, 2.889], [8.521, 3.263, 0.223], [0.751, 4.131, 5.042], [4.634, 0.969, 2.405], [1.867, 7.711, 7.838], [1.513, 2.739, 9.285]], "Y": [[8.212, 4.996, 2.793], [3.172, 0.195, 9.003], [4.324, 8.485, 5.585], [5.603, 8.131, 0.336], [0.294, 8.438, 4.608], [8.275, 3.067, 6.43], [9.555, 8.089, 0.022], [8.831, 1.289, 3.056], [2.46, 1.495, 4.66]]}}, "structure_relaxed_by_dft": {"cubic_cell_side_angstrom": 9.967, "positions_angstrom": {"Al": [[5.089, 1.875, 6.705], [3.525, 3.655, 1.504], [4.93, 6.008, 3.186], [0.709, 0.556, 7.348], [7.685, 0.879, 8.237], [3.923, 4.631, 5.639], [1.24, 0.296, 1.477], [4.404, 4.175, 8.897], [1.689, 5.904, 2.688], [4.818, 6.63, 7.728], [9.779, 6.402, 7.136]], "N": [[2.584, 4.091, 9.765], [3.567, 7.979, 7.938], [4.959, 3.129, 5.31], [7.383, 2.052, 9.669], [1.048, 6.377, 8.596], [3.963, 9.665, 3.394], [4.703, 2.301, 8.459], [5.556, 5.944, 9.286], [1.064, 9.106, 8.414], [8.257, 6.632, 8.404], [0.08, 3.677, 9.396], [2.456, 8.989, 1.01], [5.041, 0.617, 0.731], [6.027, 7.643, 6.765]], "O": [[4.431, 7.375, 2.057], [5.968, 1.687, 3.1], [0.783, 5.829, 1.177], [7.448, 8.112, 1.283], [3.935, 0.603, 6.256], [8.817, 7.794, 6.276], [1.794, 1.62, 0.45], [0.976, 0.582, 3.201], [9.775, 4.854, 6.218], [3.25, 5.071, 2.495], [2.086, 7.542, 3.313], [8.878, 3.062, 1.805], [7.607, 3.224, 4.288], [4.056, 5.048, 7.34], [7.156, 4.264, 7.81], [1.816, 1.894, 7.923], [8.063, 9.269, 3.73], [6.769, 1.358, 6.791], [9.511, 0.025, 1.143], [5.831, 4.44, 3.028], [5.067, 3.456, 0.646], [4.251, 6.166, 4.813], [7.793, 4.765, 0.387], [9.14, 7.075, 2.99], [2.319, 3.91, 5.359], [0.559, 5.001, 3.71], [9.193, 1.396, 7.557], [6.65, 6.796, 3.364], [7.626, 9.115, 8.487], [1.355, 7.276, 6.294], [0.151, 2.644, 4.892], [1.142, 0.126, 5.729], [3.501, 2.207, 2.541]], "Si": [[7.557, 7.837, 7.363], [5.977, 3.106, 3.981], [1.123, 5.13, 9.71], [7.159, 5.431, 8.923], [3.183, 8.46, 2.41], [5.647, 2.051, 9.879], [7.745, 7.921, 2.885], [8.519, 3.253, 0.219], [0.75, 4.138, 5.069], [4.625, 0.947, 2.397], [1.888, 7.706, 7.842], [1.522, 2.738, 9.288]], "Y": [[8.193, 4.993, 2.784], [3.177, 0.218, 9.003], [4.381, 8.532, 5.609], [5.575, 8.095, 0.314], [0.311, 8.433, 4.625], [8.255, 3.068, 6.433], [9.576, 8.128, 0.001], [8.824, 1.278, 3.049], [2.45, 1.512, 4.666]]}}, "run_times": ["a learned potential's quench at 7 K/ps in LAMMPS, 4 melts to a run, 4 runs (399 atoms): 2,455 to 4,238 s each on 4 vCPUs (AMD EPYC).", "a learned potential's quench of 6 small cells in LAMMPS (79 atoms): 306 s on 4 vCPUs (AMD EPYC).", "r²SCAN relaxation, 6 runs (79 to 81 atoms): 22 to 83 s each on 16 vCPUs (Intel Xeon).", "r²SCAN single point, 6 runs (79 to 81 atoms): 6 to 13 s each on 16 vCPUs (Intel Xeon).", "HSE06 single point, 6 runs (79 to 81 atoms): 18 to 31 s each on 16 vCPUs (Intel Xeon)."]}